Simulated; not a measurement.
{"material": "Fd-3m LaMg₂(110) on P2₁/c La₂SiO₅(10-1)", "family": "metals on semiconductors and insulators", "design": {"substrate": "La2SiO5", "film": "LaMg2", "fit": 1}, "method": "One abrupt interface between two stoichiometric slabs in vacuum, at 0 K, with the film strained to the substrate. Indices are on the axes of each space group's standard setting. Each crystal was relaxed beforehand in r²SCAN+rVV10 in VASP. The learned potential PET-MAD ranked its faces and endings, and with D3 chose the arrangement, and but for magnetic metals and some other magnets set the film's thinning and inner displacements and each slab's far face, which DFT holds as they are. r²SCAN+rVV10 in our DFT code (PAW, 480 eV, dipole correction) relaxed up to 6 Å on each side of the interface, and the same atoms of each slab alone, for up to three pairs of endings. The values are those of the pair with the highest work of separation less the cost of its two cuts, which is the potential's less what the bare slabs gain in DFT. Band edges are those of the unstrained bulk crystals in HSE06, plus any spin–orbit shift from r²SCAN in VASP, lined up by the atoms' potentials in each slab's middle, and followed to the interface along any field there.", "check_against_measurements": {"summary": "The barriers were compared with published measurements on 249 pairs, whatever face was measured and with a pair's two barriers related by its measured gap, and were 0.45 eV off for electrons and 0.53 for holes (root mean square), with the largest misses on wide gaps. Their differences between two substrates under one metal beat predicting none, though for electrons only narrowly without the gaps of over 5 eV, but those between two metals on one substrate didn't: they were 0.44 eV off against 0.38, though 70% of those measured at 0.2 eV or more had the right sign. The works were compared with those of 62 pairs, mostly from liquid drops on ceramics or glass and then raised by 28% (the median by which the solid metals' calculated surface energies exceed their liquids' measured surface tensions), and were 0.76 J/m² too high on average, most of all on nitrides, SiC and diamond, and their differences were worse than predicting none (1.04 against 0.54 J/m²). The dipole is unchecked. Where two metals' barriers were calculated to differ by 0.65 eV or more, the measured difference was typically a third of that, so a ranking of metals is the calculation's, and may not hold in real contacts. The 25 electron barriers that were calculated at 0.6 eV or less, with 1.5 eV or more for holes, were 0.5 eV too low on average. About a fifth of the library was added after this comparison: most of its magnets, ordered alloys and semimetals, every crystal of over 24 atoms, and those with Pr, Nd or a noble gas. Eleven electron barriers with those metals, seven of them Cr's, were then 0.77 eV off, or 0.43 without Cr on BN, which was 2.2 eV too low. Three more were stopped unfinished.", "properties": {"electron barrier": {"bar": "missed, with an error in a change of substrate of 0.63 eV, against a bar of 0.40 and 1.31 for predicting no change", "least_change_taken_as_resolved": "0.65 eV"}, "hole barrier": {"bar": "missed, with an error in a change of substrate of 0.80 eV, against a bar of 0.40 and 1.71 for predicting no change", "least_change_taken_as_resolved": "0.8 eV"}}, "failed": {"a barrier's change between two metals on one substrate": "an error of 0.44 eV, against a bar of 0.40 and 0.38 for predicting no change", "work of separation": "an error in a change of 1.04 J/m², against a bar of 0.45 and 0.54 for predicting no change"}}, "known_limit": "Against measurements of liquid metals on crystals with a gap, this method's works of separation did worse than predicting no change. They are those of ideal, clean faces, and can be many times the measured ones, above all on diamond, SiC and nitrides.", "warnings": ["Only those faces of La₂SiO₅ that have small cells were tried, so it may have one of lower energy.", "Nothing tests how far the two crystals would react in time, or whether this interface could be grown. Other faces, endings or oxygen contents can give very different values."], "substrate": {"formula": "La2SiO5", "space_group": "P2_1/c", "lattice_lengths_A": [9.279, 7.502, 7.012], "face": "(10-1)", "cells_in_the_ending": 1, "outer_planes_before_relaxing": "O₂, O₃ at 0.4 Å, La₂Si at 1.0 Å, La₂Si at 1.3 Å", "on_the_relaxed_bare_face": "each element's outermost atom lies at a depth of 0.0 Å for O, 0.9 Å for La and 1.0 Å for Si", "hse06_gap_eV": 6.24, "r2scan_rvv10_gap_without_spin_orbit_coupling_eV": 5.07, "spin_orbit_coupling_included": true, "bare_ionisation_energy_eV": 6.97, "bare_electron_affinity_eV": 0.72}, "film": {"formula": "LaMg2", "space_group": "Fd-3m", "lattice_lengths_A": [8.759, 8.759, 8.759], "face": "(110)", "cells_in_the_ending": 1, "outer_planes_before_relaxing": "La₂Mg₂, Mg₂ at 1.5 Å", "on_the_relaxed_bare_face": "each element's outermost atom lies at a depth of 0.0 Å for Mg and 0.1 Å for La", "note": "The lattice lengths are the unstrained crystal's, and the bare levels the strained film's.", "bare_work_function_eV": 3.16}, "fit": "4 cells of LaMg₂(110) on 3 of La₂SiO₅(10-1), with [1-10] along [111], in 217.9 Å² and 384 atoms; the film is strained by +4.9% and −4.3% in the plane and +0.4% along its normal", "values": {"electron_barrier_eV": 1.44, "hole_barrier_eV": 4.81, "work_of_separation_J_per_m2": 1.05, "shortest_distance_across_A": 2.03, "interface_dipole_eV": 1.0}, "standard_errors": {}, "definitions": {"electron_barrier_eV": "The substrate's conduction edge less the Fermi level.", "hole_barrier_eV": "The Fermi level less the substrate's valence edge.", "work_of_separation_J_per_m2": "The energy to part the interface into two relaxed slabs, with the film still strained.", "shortest_distance_across_A": "The shortest distance between an atom of the substrate and one of the film.", "interface_dipole_eV": "How far joining raises the film's levels against the substrate's, from where a common vacuum level puts them."}, "search": ["the learned potential PET-MAD, with D3's dispersion, relaxed 32 placings of 3 pairs of endings, and has a work of separation of 1.08 J/m² for this one", "La₂SiO₅ ends, before relaxing and in one cell of its face, in O₂, O₃ at 0.4 Å, La₂Si at 1.0 Å, La₂Si at 1.3 Å", "LaMg₂ ends, before relaxing and in one cell of its face, in La₂Mg₂, Mg₂ at 1.5 Å"], "other_endings": ["in the same DFT with LaMg₂ ending in Mg, La₂Mg₂ at 1.5 Å (the cut goes through a plane of Mg₂, and leaves it partly filled, with Mg), which ranks 0.19 J/m² behind: electron barrier 1.41 eV, hole barrier 4.84 eV, dipole +1.40 eV and work of separation 0.87 J/m², with a bare work function of 3.53 eV for LaMg₂ and Mg–O nearest across (its joined cell's furthest atom, of Mg, moved 2.30 Å; less sure, for a rearranged joined cell)", "in the same DFT with LaMg₂ ending in Mg₂, La₂Mg₂ at 1.5 Å, which ranks 0.20 J/m² behind: electron barrier 1.63 eV, hole barrier 4.61 eV, dipole +1.33 eV and work of separation 0.86 J/m², with a bare work function of 3.68 eV for LaMg₂ and Mg–O nearest across (its joined cell's furthest atom, of O, moved 0.84 Å)"], "bonding": "shortest distance across 2.03 Å (Mg–O, the film's atom first); contacts within 1.17 times their covalent radii and 0.7 Å of both atoms' shortest: Mg–O 2.3 per nm² at 2.03–2.16 Å, La–O 5.0 per nm² at 2.38–3.10 Å, La–Si 0.5 per nm² at 3.11 Å, La–La 0.5 per nm² at 3.31 Å, Mg–La 1.8 per nm² at 3.40–3.96 Å", "structure": {"cell_A": [[7.502, 9.682, 0.0], [-15.003, 9.682, 0.0], [0.0, 0.0, 44.8]], "symbols": "O O O O O La La Si Si La La O O O O O O O O O O La La Si Si La La O O O O O O O O O O La La Si Si La La O O O O O O O O O O La La Si Si La La O O O O O O O O O O La La Si Si La La O O O O O O O O O O La La Si Si La La O O O O O O O O O O La La Si Si La La O O O O O O O O O O La La Si Si La La O O O O O O O O O O La La Si Si La La O O O O O O O O O O La La Si Si La La O O O O O O O O O O La La Si Si La La O O O O O O O O O O La La Si Si La La O O O O O O O O O O La La Si Si La La O O O O O O O O O O La La Si Si La La O O O O O O O O O O La La Si Si La La O O O O O O O O O O La La Si Si La La O O O O O O O O O O La La Si Si La La O O O O O O O O O O La La Si Si La La O O O O O Mg Mg La La Mg Mg Mg Mg La La Mg Mg Mg Mg La La Mg Mg Mg Mg La La Mg Mg Mg Mg La La Mg Mg Mg Mg La La Mg Mg Mg Mg La La Mg Mg Mg Mg La La Mg Mg Mg Mg La La Mg Mg Mg Mg La La Mg Mg Mg Mg La La Mg Mg Mg Mg La La Mg Mg Mg Mg La La Mg Mg Mg Mg La La Mg Mg Mg Mg La La Mg Mg Mg Mg La La Mg Mg", "substrate_atoms": 288, "positions_from_the_learned_potential_A": [[-6.87, 15.47, 7.12], [-3.57, 12.01, 7.4], [-12.24, 9.48, 7.55], [-1.84, 14.14, 7.67], [-8.43, 9.47, 7.78], [-4.8, 14.11, 7.96], [-6.59, 17.75, 8.04], [-8.02, 5.23, 8.16], [-4.39, 10.9, 8.26], [-10.27, 8.19, 8.46], [-1.31, 11.77, 8.44], [-4.62, 16.33, 8.74], [-5.67, 11.68, 8.86], [-8.43, 6.59, 9.01], [-7.15, 13.84, 9.07], [-3.24, 10.45, 9.37], [-4.28, 13.95, 10.24], [-0.32, 10.56, 10.54], [-6.51, 17.84, 10.54], [-1.89, 12.68, 10.71], [-10.3, 7.98, 10.8], [-6.4, 12.64, 11.05], [-4.69, 16.26, 11.19], [-3.17, 13.41, 11.34], [-14.44, 9.49, 11.41], [-8.43, 6.62, 11.55], [-2.6, 10.26, 11.68], [-6.53, 14.93, 11.95], [-5.66, 10.23, 12.04], [-2.76, 14.76, 12.17], [-4.03, 12.35, 12.24], [-8.03, 8.92, 12.5], [-6.97, 12.5, 13.43], [-10.97, 9.06, 13.69], [-4.74, 16.34, 13.76], [-1.86, 11.17, 13.9], [-8.45, 6.49, 13.98], [-4.91, 11.18, 14.27], [-6.57, 14.78, 14.38], [-0.58, 11.94, 14.51], [-11.84, 8.0, 14.6], [-2.82, 14.84, 14.73], [-8.66, 8.77, 14.85], [-4.7, 13.45, 15.13], [-13.11, 8.77, 15.22], [-0.99, 13.29, 15.35], [-7.22, 10.89, 15.42], [-10.72, 7.45, 15.68], [-4.28, 11.03, 16.62], [-7.78, 7.59, 16.88], [-6.51, 14.87, 16.95], [-1.89, 9.71, 17.08], [-2.8, 14.71, 17.16], [-6.35, 9.71, 17.45], [-4.69, 13.32, 17.57], [-3.17, 10.48, 17.7], [-6.92, 16.22, 17.79], [-0.94, 13.38, 17.92], [-10.1, 7.3, 18.03], [-6.55, 11.99, 18.32], [-5.65, 16.99, 18.4], [-2.76, 11.83, 18.54], [-11.53, 9.42, 18.61], [-8.03, 5.98, 18.87], [-14.47, 9.56, 19.8], [-3.5, 15.78, 20.13], [-4.74, 13.39, 20.16], [-9.33, 8.23, 20.31], [-0.98, 13.23, 20.38], [-12.38, 8.2, 20.65], [-6.58, 11.83, 20.68], [-8.06, 8.99, 20.92], [-4.39, 14.73, 21.01], [-2.85, 11.88, 21.02], [-8.67, 5.81, 21.22], [-4.71, 10.46, 21.51], [-5.68, 15.48, 21.59], [-1.02, 10.36, 21.66], [-7.14, 17.69, 21.83], [-3.3, 14.18, 22.12], [-11.8, 7.76, 23.26], [-0.57, 14.21, 23.34], [-6.52, 11.95, 23.18], [-9.15, 7.0, 23.29], [-2.86, 11.62, 23.48], [-6.52, 16.51, 23.9], [-4.76, 10.33, 23.85], [-10.42, 7.46, 24.13], [-6.9, 13.31, 23.97], [-0.91, 10.19, 24.1], [-2.93, 13.75, 24.38], [-6.55, 18.73, 24.78], [-5.59, 14.0, 24.64], [-10.16, 8.95, 24.81], [-3.13, 16.08, 25.37], [-0.8, 12.49, 25.27], [0.63, 5.78, 7.12], [-11.07, 12.01, 7.4], [2.77, 9.48, 7.55], [-9.34, 14.14, 7.67], [6.58, 9.47, 7.78], [2.7, 4.43, 7.96], [0.91, 8.07, 8.04], [-8.02, 14.91, 8.16], [-11.9, 10.9, 8.26], [4.74, 8.19, 8.46], [-8.81, 11.77, 8.44], [2.89, 6.65, 8.74], [-13.17, 11.68, 8.86], [-8.43, 16.27, 9.01], [0.35, 4.16, 9.07], [-10.74, 10.45, 9.37], [3.22, 4.27, 10.24], [-7.82, 10.56, 10.54], [0.99, 8.15, 10.54], [-9.39, 12.68, 10.71], [4.7, 7.98, 10.8], [1.1, 2.95, 11.05], [2.81, 6.58, 11.19], [-10.67, 13.41, 11.34], [0.56, 9.49, 11.41], [-8.43, 16.3, 11.55], [-10.1, 10.26, 11.68], [0.97, 5.25, 11.95], [-13.16, 10.23, 12.04], [-10.26, 14.76, 12.17], [-11.53, 12.35, 12.24], [-8.03, 18.6, 12.5], [0.53, 2.81, 13.43], [4.03, 9.06, 13.69], [2.76, 6.65, 13.76], [-9.36, 11.17, 13.9], [-8.45, 16.17, 13.98], [-12.41, 11.18, 14.27], [0.94, 5.1, 14.38], [-8.09, 11.94, 14.51], [3.17, 8.0, 14.6], [-10.32, 14.84, 14.73], [6.35, 8.77, 14.85], [2.8, 3.77, 15.13], [1.89, 8.77, 15.22], [-8.5, 13.29, 15.35], [0.28, 1.21, 15.42], [4.28, 7.45, 15.68], [-11.78, 11.03, 16.62], [-7.78, 17.27, 16.88], [0.99, 5.19, 16.95], [-9.4, 9.71, 17.08], [-10.3, 14.71, 17.16], [-13.85, 9.71, 17.45], [2.82, 3.64, 17.57], [-10.67, 10.48, 17.7], [0.58, 6.54, 17.79], [-8.44, 13.38, 17.92], [4.91, 7.3, 18.03], [0.95, 2.31, 18.32], [1.86, 7.31, 18.4], [-10.26, 11.83, 18.54], [3.47, 9.42, 18.61], [-8.03, 15.67, 18.87], [0.53, 9.56, 19.8], [4.06, 6.12, 20.07], [2.8, 3.71, 20.21], [5.68, 8.26, 20.33], [-8.48, 13.24, 20.38], [2.65, 8.3, 20.62], [0.96, 2.15, 20.72], [6.95, 9.03, 20.92], [3.21, 5.08, 20.99], [-10.3, 11.9, 21.12], [-8.62, 15.53, 21.18], [-12.17, 10.41, 21.6], [1.92, 5.87, 21.56], [-8.48, 10.32, 21.78], [0.28, 8.02, 21.88], [-10.7, 14.27, 22.11], [3.35, 8.18, 22.95], [-7.8, 14.39, 23.19], [0.98, 2.24, 23.35], [-9.17, 16.67, 23.45], [-10.31, 11.82, 23.58], [1.41, 6.73, 23.78], [-12.14, 10.27, 23.96], [4.48, 7.63, 24.04], [0.58, 3.62, 24.12], [-8.44, 10.54, 24.34], [-10.13, 14.06, 24.44], [1.05, 8.95, 24.77], [1.86, 4.39, 24.71], [4.77, 9.01, 24.89], [3.65, 6.45, 24.78], [-7.93, 12.78, 25.14], [-6.87, 5.78, 7.12], [-3.57, 2.33, 7.4], [-4.74, 9.48, 7.55], [-1.84, 4.46, 7.67], [-0.92, 9.47, 7.78], [-4.8, 4.43, 7.96], [-6.59, 8.07, 8.04], [-0.51, 5.23, 8.16], [3.11, 10.9, 8.26], [-2.77, 8.19, 8.46], [-1.31, 2.09, 8.44], [-4.62, 6.65, 8.74], [1.83, 11.68, 8.86], [-0.93, 6.59, 9.01], [0.35, 13.84, 9.07], [4.26, 10.45, 9.37], [-4.28, 4.27, 10.24], [-0.32, 0.87, 10.54], [-6.51, 8.15, 10.54], [-1.89, 2.99, 10.71], [-2.8, 7.98, 10.8], [1.1, 12.64, 11.05], [-4.69, 6.58, 11.19], [-3.17, 3.73, 11.34], [-6.94, 9.49, 11.41], [-0.93, 6.62, 11.55], [4.9, 10.26, 11.68], [-6.53, 5.25, 11.95], [1.84, 10.23, 12.04], [-2.76, 5.08, 12.17], [-4.03, 2.67, 12.24], [-0.53, 8.92, 12.5], [0.53, 12.5, 13.43], [-3.47, 9.06, 13.69], [-4.74, 6.65, 13.76], [-1.86, 1.49, 13.9], [-0.95, 6.49, 13.98], [2.6, 11.18, 14.27], [-6.57, 5.1, 14.38], [-0.58, 2.26, 14.51], [-4.34, 8.0, 14.6], [-2.82, 5.16, 14.73], [-1.15, 8.77, 14.85], [-4.7, 3.77, 15.13], [-5.61, 8.77, 15.22], [-0.99, 3.61, 15.35], [0.28, 10.89, 15.42], [-3.22, 7.45, 15.68], [3.22, 11.03, 16.62], [-0.28, 7.59, 16.88], [-6.51, 5.19, 16.95], [5.61, 9.71, 17.08], [-2.8, 5.03, 17.16], [1.15, 9.71, 17.45], [-4.69, 3.64, 17.57], [4.34, 10.48, 17.7], [-6.92, 6.54, 17.79], [-0.94, 3.7, 17.92], [-2.6, 7.3, 18.03], [0.95, 11.99, 18.32], [-5.65, 7.31, 18.4], [-2.76, 2.14, 18.54], [-4.03, 9.42, 18.61], [-0.53, 5.98, 18.87], [-6.97, 9.56, 19.8], [-3.55, 6.13, 20.15], [-4.72, 3.7, 20.19], [-1.81, 8.2, 20.28], [-0.93, 3.56, 20.38], [-4.93, 8.21, 20.62], [0.93, 11.87, 20.73], [-0.56, 9.0, 20.88], [-4.37, 5.04, 21.05], [-2.8, 2.22, 21.09], [-1.14, 5.84, 21.19], [2.8, 10.57, 21.59], [-5.67, 5.67, 21.75], [-0.96, 0.69, 21.77], [-7.13, 7.94, 21.77], [-3.2, 4.5, 22.08], [-4.44, 8.02, 23.05], [-0.26, 4.68, 23.2], [0.86, 11.87, 23.38], [-2.0, 6.78, 23.43], [-2.77, 2.19, 23.6], [-6.51, 6.73, 23.94], [2.85, 10.47, 24.0], [-3.27, 7.52, 24.08], [0.3, 13.16, 24.22], [-0.88, 0.83, 24.32], [-2.53, 4.47, 24.33], [-6.6, 9.02, 24.86], [-6.03, 4.31, 24.94], [-2.85, 8.88, 24.88], [-4.04, 6.41, 24.99], [-0.5, 3.21, 25.31], [-3.42, 11.14, 37.68], [1.97, 11.53, 37.68], [-0.67, 9.68, 36.19], [-0.79, 12.99, 36.19], [-2.6, 16.17, 36.31], [-4.48, 13.75, 36.26], [2.1, 11.36, 34.69], [-3.55, 11.31, 34.69], [-2.58, 14.46, 33.19], [-6.37, 13.06, 33.2], [-0.72, 11.34, 33.14], [1.15, 13.76, 33.16], [-3.52, 11.32, 31.55], [2.01, 11.38, 31.58], [-0.76, 9.6, 29.89], [-0.88, 13.23, 29.95], [-10.12, 6.56, 30.28], [-4.48, 13.77, 30.13], [2.13, 11.31, 28.42], [-3.63, 11.49, 28.19], [-2.37, 14.58, 27.59], [-6.4, 13.27, 27.01], [-0.78, 11.6, 27.12], [-6.01, 4.07, 26.94], [4.08, 6.3, 37.68], [-5.53, 16.37, 37.68], [-8.17, 14.52, 36.19], [-8.29, 17.83, 36.19], [4.9, 11.33, 36.31], [3.02, 8.91, 36.26], [-5.4, 16.2, 34.69], [3.95, 6.47, 34.69], [4.92, 9.62, 33.19], [1.13, 8.22, 33.2], [-8.23, 16.18, 33.14], [-6.35, 18.6, 33.16], [3.95, 6.51, 31.67], [-5.42, 16.18, 31.66], [-8.1, 14.39, 30.29], [-8.29, 17.94, 30.08], [4.87, 11.3, 30.27], [2.93, 8.93, 30.19], [-5.45, 16.23, 28.56], [3.87, 6.51, 28.66], [4.9, 9.46, 27.38], [1.07, 8.48, 27.09], [-8.28, 16.08, 27.29], [-6.41, 18.61, 26.84], [-7.18, 6.3, 37.68], [-1.78, 6.69, 37.68], [-4.42, 4.84, 36.19], [-4.54, 8.15, 36.19], [-6.35, 11.33, 36.31], [-8.23, 8.91, 36.26], [-1.65, 6.52, 34.69], [-7.3, 6.47, 34.69], [-6.33, 9.62, 33.19], [-10.13, 8.22, 33.2], [-4.48, 6.5, 33.14], [-2.6, 8.92, 33.16], [-7.21, 6.49, 31.59], [-1.67, 6.5, 31.55], [-4.39, 4.75, 29.97], [-4.4, 8.25, 29.91], [-6.3, 11.32, 30.1], [-8.16, 8.86, 30.14], [-1.5, 6.37, 28.29], [-7.15, 6.45, 28.45], [-6.24, 9.28, 27.2], [-10.2, 8.24, 27.2], [-4.17, 6.37, 27.01], [-2.54, 9.01, 26.94], [0.33, 1.46, 37.68], [-9.28, 11.53, 37.68], [-11.92, 9.68, 36.19], [-12.04, 12.99, 36.19], [1.15, 6.49, 36.31], [-0.73, 4.07, 36.26], [-9.15, 11.36, 34.69], [0.2, 1.63, 34.69], [1.17, 4.78, 33.19], [-2.62, 3.38, 33.2], [-11.98, 11.34, 33.14], [-10.1, 13.76, 33.16], [0.2, 1.64, 31.67], [-9.15, 11.31, 31.61], [-11.93, 9.56, 30.11], [-12.13, 13.07, 30.27], [1.11, 6.48, 30.1], [-0.72, 4.02, 30.11], [-8.96, 11.16, 28.47], [0.31, 1.49, 28.64], [1.31, 4.47, 27.1], [-2.34, 2.86, 27.31], [-11.79, 11.34, 27.31], [-10.09, 13.7, 27.78]], "relaxed_positions_A": [[-6.87, 15.47, 7.12], [-3.57, 12.01, 7.4], [-12.24, 9.48, 7.55], [-1.84, 14.14, 7.67], [-8.43, 9.47, 7.78], [-4.8, 14.11, 7.96], [-6.59, 17.75, 8.04], [-8.02, 5.23, 8.16], [-4.39, 10.9, 8.26], [-10.27, 8.19, 8.46], [-1.31, 11.77, 8.44], [-4.62, 16.33, 8.74], [-5.67, 11.68, 8.86], [-8.43, 6.59, 9.01], [-7.15, 13.84, 9.07], [-3.24, 10.45, 9.37], [-4.28, 13.95, 10.24], [-0.32, 10.56, 10.54], [-6.51, 17.84, 10.54], [-1.89, 12.68, 10.71], [-10.3, 7.98, 10.8], [-6.4, 12.64, 11.05], [-4.69, 16.26, 11.19], [-3.17, 13.41, 11.34], [-14.44, 9.49, 11.41], [-8.43, 6.62, 11.55], [-2.6, 10.26, 11.68], [-6.53, 14.93, 11.95], [-5.66, 10.23, 12.04], [-2.76, 14.76, 12.17], [-4.03, 12.35, 12.24], [-8.03, 8.92, 12.5], [-6.97, 12.5, 13.43], [-10.97, 9.06, 13.69], [-4.74, 16.34, 13.76], [-1.86, 11.17, 13.9], [-8.45, 6.49, 13.98], [-4.91, 11.18, 14.27], [-6.57, 14.78, 14.38], [-0.58, 11.94, 14.51], [-11.84, 8.0, 14.6], [-2.82, 14.84, 14.73], [-8.66, 8.77, 14.85], [-4.7, 13.45, 15.13], [-13.11, 8.77, 15.22], [-0.99, 13.29, 15.35], [-7.22, 10.89, 15.42], [-10.72, 7.45, 15.68], [-4.28, 11.03, 16.62], [-7.78, 7.59, 16.88], [-6.51, 14.87, 16.95], [-1.89, 9.71, 17.08], [-2.8, 14.71, 17.16], [-6.35, 9.71, 17.45], [-4.69, 13.32, 17.57], [-3.17, 10.48, 17.7], [-6.92, 16.22, 17.79], [-0.94, 13.38, 17.92], [-10.1, 7.3, 18.03], [-6.55, 11.99, 18.32], [-5.65, 16.99, 18.4], [-2.76, 11.83, 18.54], [-11.53, 9.42, 18.61], [-8.03, 5.98, 18.87], [-14.47, 9.56, 19.8], [-3.48, 15.8, 20.1], [-4.75, 13.4, 20.11], [-9.34, 8.23, 20.28], [-0.98, 13.23, 20.34], [-12.41, 8.21, 20.69], [-6.58, 11.83, 20.7], [-8.07, 9.0, 20.91], [-4.39, 14.75, 20.97], [-2.85, 11.89, 21.06], [-8.67, 5.82, 21.23], [-4.7, 10.47, 21.48], [-5.68, 15.51, 21.53], [-1.02, 10.35, 21.68], [-7.16, 17.68, 21.81], [-3.31, 14.19, 22.09], [-11.79, 7.83, 23.2], [-0.54, 14.21, 23.3], [-6.46, 11.98, 23.17], [-9.16, 7.0, 23.29], [-2.85, 11.64, 23.47], [-6.48, 16.53, 23.95], [-4.74, 10.33, 23.87], [-10.45, 7.5, 24.1], [-6.85, 13.33, 23.97], [-0.92, 10.24, 24.14], [-2.89, 13.79, 24.38], [-6.55, 18.76, 24.77], [-5.57, 14.08, 24.63], [-10.16, 8.97, 24.82], [-3.26, 16.12, 25.32], [-0.72, 12.49, 25.25], [0.63, 5.78, 7.12], [-11.07, 12.01, 7.4], [2.77, 9.48, 7.55], [-9.34, 14.14, 7.67], [6.58, 9.47, 7.78], [2.7, 4.43, 7.96], [0.91, 8.07, 8.04], [-8.02, 14.91, 8.16], [-11.9, 10.9, 8.26], [4.74, 8.19, 8.46], [-8.81, 11.77, 8.44], [2.89, 6.65, 8.74], [-13.17, 11.68, 8.86], [-8.43, 16.27, 9.01], [0.35, 4.16, 9.07], [-10.74, 10.45, 9.37], [3.22, 4.27, 10.24], [-7.82, 10.56, 10.54], [0.99, 8.15, 10.54], [-9.39, 12.68, 10.71], [4.7, 7.98, 10.8], [1.1, 2.95, 11.05], [2.81, 6.58, 11.19], [-10.67, 13.41, 11.34], [0.56, 9.49, 11.41], [-8.43, 16.3, 11.55], [-10.1, 10.26, 11.68], [0.97, 5.25, 11.95], [-13.16, 10.23, 12.04], [-10.26, 14.76, 12.17], [-11.53, 12.35, 12.24], [-8.03, 18.6, 12.5], [0.53, 2.81, 13.43], [4.03, 9.06, 13.69], [2.76, 6.65, 13.76], [-9.36, 11.17, 13.9], [-8.45, 16.17, 13.98], [-12.41, 11.18, 14.27], [0.94, 5.1, 14.38], [-8.09, 11.94, 14.51], [3.17, 8.0, 14.6], [-10.32, 14.84, 14.73], [6.35, 8.77, 14.85], [2.8, 3.77, 15.13], [1.89, 8.77, 15.22], [-8.5, 13.29, 15.35], [0.28, 1.21, 15.42], [4.28, 7.45, 15.68], [-11.78, 11.03, 16.62], [-7.78, 17.27, 16.88], [0.99, 5.19, 16.95], [-9.4, 9.71, 17.08], [-10.3, 14.71, 17.16], [-13.85, 9.71, 17.45], [2.82, 3.64, 17.57], [-10.67, 10.48, 17.7], [0.58, 6.54, 17.79], [-8.44, 13.38, 17.92], [4.91, 7.3, 18.03], [0.95, 2.31, 18.32], [1.86, 7.31, 18.4], [-10.26, 11.83, 18.54], [3.47, 9.42, 18.61], [-8.03, 15.67, 18.87], [0.53, 9.56, 19.8], [4.05, 6.13, 20.04], [2.78, 3.72, 20.17], [5.67, 8.25, 20.3], [-8.46, 13.23, 20.34], [2.62, 8.28, 20.64], [0.94, 2.16, 20.76], [6.94, 9.03, 20.91], [3.2, 5.09, 20.97], [-10.3, 11.92, 21.14], [-8.61, 15.54, 21.2], [-12.18, 10.46, 21.58], [1.92, 5.88, 21.57], [-8.48, 10.34, 21.77], [0.27, 8.0, 21.86], [-10.7, 14.26, 22.08], [3.33, 8.18, 22.93], [-7.77, 14.39, 23.16], [0.95, 2.28, 23.35], [-9.22, 16.64, 23.43], [-10.29, 11.84, 23.55], [1.35, 6.73, 23.81], [-12.16, 10.33, 23.98], [4.44, 7.61, 24.02], [0.48, 3.63, 24.13], [-8.44, 10.57, 24.36], [-10.07, 14.12, 24.45], [1.03, 8.95, 24.81], [1.72, 4.45, 24.77], [4.73, 8.97, 24.91], [3.58, 6.45, 24.76], [-7.87, 12.78, 25.15], [-6.87, 5.78, 7.12], [-3.57, 2.33, 7.4], [-4.74, 9.48, 7.55], [-1.84, 4.46, 7.67], [-0.92, 9.47, 7.78], [-4.8, 4.43, 7.96], [-6.59, 8.07, 8.04], [-0.51, 5.23, 8.16], [3.11, 10.9, 8.26], [-2.77, 8.19, 8.46], [-1.31, 2.09, 8.44], [-4.62, 6.65, 8.74], [1.83, 11.68, 8.86], [-0.93, 6.59, 9.01], [0.35, 13.84, 9.07], [4.26, 10.45, 9.37], [-4.28, 4.27, 10.24], [-0.32, 0.87, 10.54], [-6.51, 8.15, 10.54], [-1.89, 2.99, 10.71], [-2.8, 7.98, 10.8], [1.1, 12.64, 11.05], [-4.69, 6.58, 11.19], [-3.17, 3.73, 11.34], [-6.94, 9.49, 11.41], [-0.93, 6.62, 11.55], [4.9, 10.26, 11.68], [-6.53, 5.25, 11.95], [1.84, 10.23, 12.04], [-2.76, 5.08, 12.17], [-4.03, 2.67, 12.24], [-0.53, 8.92, 12.5], [0.53, 12.5, 13.43], [-3.47, 9.06, 13.69], [-4.74, 6.65, 13.76], [-1.86, 1.49, 13.9], [-0.95, 6.49, 13.98], [2.6, 11.18, 14.27], [-6.57, 5.1, 14.38], [-0.58, 2.26, 14.51], [-4.34, 8.0, 14.6], [-2.82, 5.16, 14.73], [-1.15, 8.77, 14.85], [-4.7, 3.77, 15.13], [-5.61, 8.77, 15.22], [-0.99, 3.61, 15.35], [0.28, 10.89, 15.42], [-3.22, 7.45, 15.68], [3.22, 11.03, 16.62], [-0.28, 7.59, 16.88], [-6.51, 5.19, 16.95], [5.61, 9.71, 17.08], [-2.8, 5.03, 17.16], [1.15, 9.71, 17.45], [-4.69, 3.64, 17.57], [4.34, 10.48, 17.7], [-6.92, 6.54, 17.79], [-0.94, 3.7, 17.92], [-2.6, 7.3, 18.03], [0.95, 11.99, 18.32], [-5.65, 7.31, 18.4], [-2.76, 2.14, 18.54], [-4.03, 9.42, 18.61], [-0.53, 5.98, 18.87], [-6.97, 9.56, 19.8], [-3.54, 6.13, 20.11], [-4.76, 3.72, 20.12], [-1.83, 8.21, 20.26], [-0.93, 3.55, 20.35], [-4.95, 8.21, 20.65], [0.92, 11.87, 20.76], [-0.58, 9.0, 20.87], [-4.39, 5.05, 21.0], [-2.81, 2.23, 21.1], [-1.18, 5.85, 21.22], [2.78, 10.56, 21.53], [-5.69, 5.72, 21.68], [-0.97, 0.69, 21.75], [-7.15, 7.95, 21.77], [-3.25, 4.49, 22.05], [-4.43, 8.05, 23.04], [-0.33, 4.68, 23.18], [0.9, 11.9, 23.33], [-2.04, 6.76, 23.4], [-2.81, 2.14, 23.5], [-6.52, 6.76, 23.94], [2.84, 10.44, 23.96], [-3.27, 7.53, 24.08], [0.35, 13.18, 24.19], [-0.91, 0.83, 24.36], [-2.68, 4.42, 24.36], [-6.59, 9.01, 24.86], [-5.98, 4.35, 24.9], [-2.83, 8.89, 24.88], [-4.09, 6.47, 25.02], [-0.62, 3.17, 25.27], [-3.38, 11.14, 37.87], [2.02, 11.53, 37.87], [-0.62, 9.69, 36.38], [-0.74, 13.0, 36.38], [-2.55, 16.18, 36.51], [-4.43, 13.76, 36.45], [2.15, 11.36, 34.88], [-3.51, 11.32, 34.88], [-2.54, 14.47, 33.39], [-6.33, 13.07, 33.39], [-0.68, 11.34, 33.34], [1.2, 13.76, 33.35], [-3.5, 11.32, 31.7], [2.09, 11.4, 31.75], [-0.72, 9.72, 29.95], [-0.74, 13.09, 30.27], [-10.04, 6.54, 30.4], [-4.44, 13.8, 30.24], [2.17, 11.38, 28.62], [-3.65, 11.54, 28.32], [-2.56, 14.79, 27.52], [-6.44, 13.34, 27.06], [-0.77, 11.76, 27.18], [-5.86, 4.08, 26.9], [4.12, 6.3, 37.87], [-5.48, 16.37, 37.87], [-8.12, 14.53, 36.38], [-8.24, 17.84, 36.38], [4.95, 11.34, 36.51], [3.07, 8.92, 36.45], [-5.35, 16.2, 34.88], [4.0, 6.48, 34.88], [4.96, 9.63, 33.39], [1.17, 8.23, 33.39], [-8.18, 16.18, 33.34], [-6.3, 18.6, 33.35], [3.98, 6.51, 31.85], [-5.36, 16.2, 31.83], [-8.02, 14.41, 30.46], [-8.27, 17.9, 30.31], [4.91, 11.31, 30.38], [2.97, 8.95, 30.32], [-5.45, 16.34, 28.75], [3.92, 6.51, 28.83], [4.85, 9.43, 27.4], [1.11, 8.51, 27.15], [-8.27, 16.14, 27.34], [-6.42, 18.66, 26.89], [-7.13, 6.3, 37.87], [-1.73, 6.69, 37.87], [-4.37, 4.85, 36.38], [-4.49, 8.16, 36.38], [-6.31, 11.34, 36.51], [-8.18, 8.92, 36.45], [-1.6, 6.52, 34.88], [-7.26, 6.48, 34.88], [-6.29, 9.63, 33.39], [-10.08, 8.23, 33.39], [-4.43, 6.5, 33.34], [-2.55, 8.92, 33.35], [-7.18, 6.48, 31.75], [-1.62, 6.54, 31.7], [-4.35, 4.84, 30.07], [-4.37, 8.2, 30.03], [-6.24, 11.31, 30.21], [-8.12, 8.85, 30.26], [-1.42, 6.42, 28.43], [-7.2, 6.38, 28.57], [-6.25, 9.25, 27.23], [-10.16, 8.32, 27.23], [-4.06, 6.37, 27.06], [-2.54, 9.04, 27.01], [0.37, 1.46, 37.87], [-9.23, 11.53, 37.87], [-11.88, 9.69, 36.38], [-11.99, 13.0, 36.38], [1.2, 6.5, 36.51], [-0.68, 4.08, 36.45], [-9.1, 11.36, 34.88], [0.24, 1.64, 34.88], [1.21, 4.78, 33.39], [-2.58, 3.39, 33.39], [-11.93, 11.34, 33.34], [-10.05, 13.76, 33.35], [0.21, 1.64, 31.85], [-9.08, 11.32, 31.79], [-11.82, 9.59, 30.37], [-12.14, 13.08, 30.46], [1.13, 6.54, 30.24], [-0.68, 4.05, 30.25], [-8.93, 11.2, 28.64], [0.39, 1.48, 28.81], [1.44, 4.52, 27.16], [-2.21, 2.98, 27.41], [-11.78, 11.35, 27.41], [-10.05, 13.72, 27.83]], "largest_force_eV_per_A": 0.066}, "run_times": ["structure search with the learned potential PET-MAD and D3 (384 atoms): 1,137 s on 16 vCPUs (Intel Xeon).", "r²SCAN+rVV10 potentials and edges of a bulk crystal in our DFT code (32 atoms): 19 s on 16 vCPUs (Intel Xeon).", "HSE06 band edges of a bulk crystal in our DFT code (32 atoms): 12 s on 60 vCPUs (AMD EPYC).", "r²SCAN+rVV10 relaxation of a slab in our DFT code, 3 runs (384 atoms): 2,359 to 2,661 s each on 60 vCPUs (Intel Xeon).", "r²SCAN+rVV10 single point of a slab in our DFT code, 4 runs (288 to 384 atoms): 252 to 1,574 s each on 60 vCPUs (AMD EPYC, Intel Xeon).", "r²SCAN+rVV10 relaxation of a slab in our DFT code, 4 runs (96 to 288 atoms): 131 to 426 s each on 16 vCPUs (AMD EPYC).", "r²SCAN+rVV10 single point of a slab in our DFT code, 3 runs (96 atoms): 194 to 222 s each on 16 vCPUs (Intel Xeon)."]}